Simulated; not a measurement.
{"series": "Selective deposition: each precursor on a layer of SiMe₃(NMe₂) [(dimethylamino)trimethylsilane] on wurtzite CoO(0001) with 5.7 bridging OH per nm² (a model of cobalt's native oxide)", "what_changes": "the precursor", "about": "These values are gathered from the members' own records, and the series may have further members that aren't given here. A pair of members is compared in the methods that have both. The methods disagree on it if two put it in opposite orders, each by more than any stated margin, and it's otherwise too close to tell if one is within that margin. Signs are counted likewise. A percentage is null where the mean size is within the margin. Agreement between methods doesn't show that they're right.", "quantities": [{"quantity": "the whole precursor's adsorption energy on the full layer, in eV", "methods_and_checks": ["Plane-wave PAW DFT on slabs in the DFT code. Learned potentials proposed the structures, r²SCAN+rVV10 converged them, and any other method is a single point on those. Energies have no zero-point terms. Each member has the fastest of its searched reactions, by transition-state theory at 250 °C and 10 Pa, so the sort can change along the series. A product can fall back until its by-product leaves, or until a further step uses it up, which is assumed to take a second. An H atom that splits off an arriving molecule on a metal is assumed not to return. The layer is one packing in a small periodic cell, on an ideal slab, and a missing molecule repeats in every cell. A real layer has a range of gaps, and boundaries and dirt, and can spread aside to make room. A co-reactant can also change it, as by hydrolysing a silane's remaining ligands. So these numbers don't say whether a real film grows. No barrier in a layer has been checked against a measurement. Forty cases on layers were searched again, from another seed and with twice the effort. In r²SCAN+rVV10, 76 bound states moved by 0.06 eV on average (5% of the binding), and three were lower by 0.2 to 0.9 eV. 126 reactions' tops moved by 0.15 eV (13% of their mean distance from the gas's level): 12 were lower by 0.2 to 1.3 eV, and 14 higher by 0.2 to 1.0. So the fastest rate at 250 °C moved over a hundredfold on 17 of 75 faces. Both searches share their potentials and their rules for sites, and can miss the same path. These are calculated steps on ideal slabs, and no forecast of whether or where a film grows, even where the methods agree. A rule that we built on such steps called 22 of 50 published cases of selective deposition rightly (44%), where always saying “no selectivity” gets 25. On the cobalt oxide, rev-vdW-DF2 and optB88-vdW nearly close the slab's gap (to 0.1 and 0.2 eV, against 0.9 in r²SCAN+rVV10 and 2.6 in HSE06-D3(BJ)), so their values there deserve less trust. For two layers' loss by heat they put the products 0.4 to 1.1 eV (18 to 36%) below r²SCAN+rVV10's, where HSE06-D3(BJ) put them 0.3 eV above."], "members": [{"member": "MoCl₅ [molybdenum pentachloride]", "note": "It's held by a transfer of charge, with no bond, and so this depends on its coverage.", "r²SCAN+rVV10": -1.14, "rev-vdW-DF2": -1.0, "optB88-vdW": -1.16, "HSE06-D3(BJ)": -0.63}, {"member": "MoO₂Cl₂ [dichlorodioxomolybdenum]", "r²SCAN+rVV10": -0.44, "rev-vdW-DF2": -0.42, "optB88-vdW": -0.54, "HSE06-D3(BJ)": -0.26}, {"member": "Ru(EtCp)₂ [bis(ethylcyclopentadienyl)ruthenium]", "r²SCAN+rVV10": -0.59, "rev-vdW-DF2": -0.55, "optB88-vdW": -0.81, "HSE06-D3(BJ)": -0.65}, {"member": "Ru(tmm)(CO)₃ [tricarbonyl(trimethylenemethane)ruthenium]", "r²SCAN+rVV10": -0.38, "rev-vdW-DF2": -0.33, "optB88-vdW": -0.5, "HSE06-D3(BJ)": -0.41}]}, {"quantity": "the energy of the fastest reaction's top on the full layer, from the reactants, in eV", "methods_and_checks": ["Plane-wave PAW DFT on slabs in the DFT code. Learned potentials proposed the structures, r²SCAN+rVV10 converged them, and any other method is a single point on those. Energies have no zero-point terms. Each member has the fastest of its searched reactions, by transition-state theory at 250 °C and 10 Pa, so the sort can change along the series. A product can fall back until its by-product leaves, or until a further step uses it up, which is assumed to take a second. An H atom that splits off an arriving molecule on a metal is assumed not to return. The layer is one packing in a small periodic cell, on an ideal slab, and a missing molecule repeats in every cell. A real layer has a range of gaps, and boundaries and dirt, and can spread aside to make room. A co-reactant can also change it, as by hydrolysing a silane's remaining ligands. So these numbers don't say whether a real film grows. No barrier in a layer has been checked against a measurement. Forty cases on layers were searched again, from another seed and with twice the effort. In r²SCAN+rVV10, 76 bound states moved by 0.06 eV on average (5% of the binding), and three were lower by 0.2 to 0.9 eV. 126 reactions' tops moved by 0.15 eV (13% of their mean distance from the gas's level): 12 were lower by 0.2 to 1.3 eV, and 14 higher by 0.2 to 1.0. So the fastest rate at 250 °C moved over a hundredfold on 17 of 75 faces. Both searches share their potentials and their rules for sites, and can miss the same path. These are calculated steps on ideal slabs, and no forecast of whether or where a film grows, even where the methods agree. A rule that we built on such steps called 22 of 50 published cases of selective deposition rightly (44%), where always saying “no selectivity” gets 25. On the cobalt oxide, rev-vdW-DF2 and optB88-vdW nearly close the slab's gap (to 0.1 and 0.2 eV, against 0.9 in r²SCAN+rVV10 and 2.6 in HSE06-D3(BJ)), so their values there deserve less trust. For two layers' loss by heat they put the products 0.4 to 1.1 eV (18 to 36%) below r²SCAN+rVV10's, where HSE06-D3(BJ) put them 0.3 eV above."], "members": [{"member": "MoCl₅ [molybdenum pentachloride]", "note": "O–[C₃H₉Si]* + MoCl₅ → O–MoCl₄* + [C₃H₉Si]Cl, where the inhibitor's group is in square brackets. Its top is a constrained structure, and no saddle. Somewhere on its path other bonds changed too, or an inhibitor was pushed up.", "r²SCAN+rVV10": -0.73, "rev-vdW-DF2": 0.13, "optB88-vdW": -0.03, "HSE06-D3(BJ)": 0.45}, {"member": "MoO₂Cl₂ [dichlorodioxomolybdenum]", "note": "O–H* + MoO₂Cl₂ → O–MoO₂Cl* + HCl. Somewhere on its path other bonds changed too, or an inhibitor was pushed up.", "r²SCAN+rVV10": 0.14, "rev-vdW-DF2": 0.45, "optB88-vdW": 0.3, "HSE06-D3(BJ)": 0.51}, {"member": "Ru(EtCp)₂ [bis(ethylcyclopentadienyl)ruthenium]", "note": "Ru(EtCp)₂ → C₁₄H₁₇Ru* + H*, by C–H scission, and then H₂O leaves to the gas. Its top is a constrained structure, and no saddle. The path was still rising at its top, so the true one may be higher, unless that rise was only the springs' strain.", "r²SCAN+rVV10": 2.4, "rev-vdW-DF2": 2.37, "optB88-vdW": 2.15, "HSE06-D3(BJ)": 2.46}, {"member": "Ru(tmm)(CO)₃ [tricarbonyl(trimethylenemethane)ruthenium]", "note": "Ru(tmm)(CO)₃ → C₇H₅O₃Ru* + H*, by C–H scission, and then H₂O leaves to the gas.", "r²SCAN+rVV10": 2.57, "rev-vdW-DF2": 2.69, "optB88-vdW": 2.53, "HSE06-D3(BJ)": 2.64}]}, {"quantity": "the whole precursor's adsorption energy on the layer with one molecule missing, in eV", "methods_and_checks": ["Plane-wave PAW DFT on slabs in the DFT code. Learned potentials proposed the structures, r²SCAN+rVV10 converged them, and any other method is a single point on those. Energies have no zero-point terms. Each member has the fastest of its searched reactions, by transition-state theory at 250 °C and 10 Pa, so the sort can change along the series. A product can fall back until its by-product leaves, or until a further step uses it up, which is assumed to take a second. An H atom that splits off an arriving molecule on a metal is assumed not to return. The layer is one packing in a small periodic cell, on an ideal slab, and a missing molecule repeats in every cell. A real layer has a range of gaps, and boundaries and dirt, and can spread aside to make room. A co-reactant can also change it, as by hydrolysing a silane's remaining ligands. So these numbers don't say whether a real film grows. No barrier in a layer has been checked against a measurement. Forty cases on layers were searched again, from another seed and with twice the effort. In r²SCAN+rVV10, 76 bound states moved by 0.06 eV on average (5% of the binding), and three were lower by 0.2 to 0.9 eV. 126 reactions' tops moved by 0.15 eV (13% of their mean distance from the gas's level): 12 were lower by 0.2 to 1.3 eV, and 14 higher by 0.2 to 1.0. So the fastest rate at 250 °C moved over a hundredfold on 17 of 75 faces. Both searches share their potentials and their rules for sites, and can miss the same path. These are calculated steps on ideal slabs, and no forecast of whether or where a film grows, even where the methods agree. A rule that we built on such steps called 22 of 50 published cases of selective deposition rightly (44%), where always saying “no selectivity” gets 25. On the cobalt oxide, rev-vdW-DF2 and optB88-vdW nearly close the slab's gap (to 0.1 and 0.2 eV, against 0.9 in r²SCAN+rVV10 and 2.6 in HSE06-D3(BJ)), so their values there deserve less trust. For two layers' loss by heat they put the products 0.4 to 1.1 eV (18 to 36%) below r²SCAN+rVV10's, where HSE06-D3(BJ) put them 0.3 eV above."], "members": [{"member": "MoCl₅ [molybdenum pentachloride]", "r²SCAN+rVV10": -4.04, "rev-vdW-DF2": -3.29, "optB88-vdW": -3.57, "HSE06-D3(BJ)": -3.32}, {"member": "Ru(EtCp)₂ [bis(ethylcyclopentadienyl)ruthenium]", "r²SCAN+rVV10": -1.02, "rev-vdW-DF2": -0.83, "optB88-vdW": -1.18, "HSE06-D3(BJ)": -1.06}, {"member": "Ru(tmm)(CO)₃ [tricarbonyl(trimethylenemethane)ruthenium]", "r²SCAN+rVV10": -0.84, "rev-vdW-DF2": -0.64, "optB88-vdW": -0.96, "HSE06-D3(BJ)": -0.85}]}, {"quantity": "the energy of the fastest reaction's top on the layer with one molecule missing, from the reactants, in eV", "methods_and_checks": ["Plane-wave PAW DFT on slabs in the DFT code. Learned potentials proposed the structures, r²SCAN+rVV10 converged them, and any other method is a single point on those. Energies have no zero-point terms. Each member has the fastest of its searched reactions, by transition-state theory at 250 °C and 10 Pa, so the sort can change along the series. A product can fall back until its by-product leaves, or until a further step uses it up, which is assumed to take a second. An H atom that splits off an arriving molecule on a metal is assumed not to return. The layer is one packing in a small periodic cell, on an ideal slab, and a missing molecule repeats in every cell. A real layer has a range of gaps, and boundaries and dirt, and can spread aside to make room. A co-reactant can also change it, as by hydrolysing a silane's remaining ligands. So these numbers don't say whether a real film grows. No barrier in a layer has been checked against a measurement. Forty cases on layers were searched again, from another seed and with twice the effort. In r²SCAN+rVV10, 76 bound states moved by 0.06 eV on average (5% of the binding), and three were lower by 0.2 to 0.9 eV. 126 reactions' tops moved by 0.15 eV (13% of their mean distance from the gas's level): 12 were lower by 0.2 to 1.3 eV, and 14 higher by 0.2 to 1.0. So the fastest rate at 250 °C moved over a hundredfold on 17 of 75 faces. Both searches share their potentials and their rules for sites, and can miss the same path. These are calculated steps on ideal slabs, and no forecast of whether or where a film grows, even where the methods agree. A rule that we built on such steps called 22 of 50 published cases of selective deposition rightly (44%), where always saying “no selectivity” gets 25. On the cobalt oxide, rev-vdW-DF2 and optB88-vdW nearly close the slab's gap (to 0.1 and 0.2 eV, against 0.9 in r²SCAN+rVV10 and 2.6 in HSE06-D3(BJ)), so their values there deserve less trust. For two layers' loss by heat they put the products 0.4 to 1.1 eV (18 to 36%) below r²SCAN+rVV10's, where HSE06-D3(BJ) put them 0.3 eV above."], "members": [{"member": "MoCl₅ [molybdenum pentachloride]", "note": "MoCl₅ → its products* (Mo–Cl parted). It's taken to have no barrier, which DFT didn't test. Somewhere on its path other bonds changed too, or an inhibitor was pushed up."}, {"member": "MoO₂Cl₂ [dichlorodioxomolybdenum]", "note": "O–H* + MoO₂Cl₂ → O–MoO₂Cl* + HCl. Somewhere on its path other bonds changed too, or an inhibitor was pushed up.", "r²SCAN+rVV10": -2.01, "rev-vdW-DF2": -1.81, "optB88-vdW": -2.0, "HSE06-D3(BJ)": -1.95}, {"member": "Ru(EtCp)₂ [bis(ethylcyclopentadienyl)ruthenium]", "note": "Ru(EtCp)₂ → C₁₄H₁₇Ru* + H*, by C–H scission, and then H₂O leaves to the gas.", "r²SCAN+rVV10": -0.21, "rev-vdW-DF2": 0.05, "optB88-vdW": -0.29, "HSE06-D3(BJ)": -0.15}, {"member": "Ru(tmm)(CO)₃ [tricarbonyl(trimethylenemethane)ruthenium]", "note": "Ru(tmm)(CO)₃ → C₇H₅O₃Ru* + H*, by C–H scission, and then H₂O leaves to the gas. Somewhere on its path other bonds changed too, or an inhibitor was pushed up.", "r²SCAN+rVV10": 0.43, "rev-vdW-DF2": 0.55, "optB88-vdW": 0.32, "HSE06-D3(BJ)": 0.49}]}]}